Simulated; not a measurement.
{"material": "Fm-3m Al(111) on P2/c InTaO₄(110)", "family": "metals on semiconductors and insulators", "design": {"substrate": "InTaO4", "film": "Al", "fit": 1}, "method": "One abrupt interface between two stoichiometric slabs in vacuum, at 0 K, with the film strained to the substrate. Indices are on the axes of each space group's standard setting. Each crystal was relaxed beforehand in r²SCAN+rVV10 in VASP. The learned potential PET-MAD ranked its faces and endings, and with D3 chose the arrangement, and but for magnetic metals and some other magnets set the film's thinning and inner displacements and each slab's far face, which DFT holds as they are. r²SCAN+rVV10 in our DFT code (PAW, 480 eV, dipole correction) relaxed up to 6 Å on each side of the interface, and the same atoms of each slab alone, for up to three pairs of endings. The values are those of the pair with the highest work of separation less the cost of its two cuts, which is the potential's less what the bare slabs gain in DFT. Band edges are those of the unstrained bulk crystals in HSE06, plus any spin–orbit shift from r²SCAN in VASP, lined up by the atoms' potentials in each slab's middle, and followed to the interface along any field there.", "check_against_measurements": {"summary": "The barriers were compared with published measurements on 249 pairs, whatever face was measured and with a pair's two barriers related by its measured gap, and were 0.45 eV off for electrons and 0.53 for holes (root mean square), with the largest misses on wide gaps. Their differences between two substrates under one metal beat predicting none, though for electrons only narrowly without the gaps of over 5 eV, but those between two metals on one substrate didn't: they were 0.44 eV off against 0.38, though 70% of those measured at 0.2 eV or more had the right sign. The works were compared with those of 62 pairs, mostly from liquid drops on ceramics or glass and then raised by 28% (the median by which the solid metals' calculated surface energies exceed their liquids' measured surface tensions), and were 0.76 J/m² too high on average, most of all on nitrides, SiC and diamond, and their differences were worse than predicting none (1.04 against 0.54 J/m²). The dipole is unchecked. Where two metals' barriers were calculated to differ by 0.65 eV or more, the measured difference was typically a third of that, so a ranking of metals is the calculation's, and may not hold in real contacts. The 25 electron barriers that were calculated at 0.6 eV or less, with 1.5 eV or more for holes, were 0.5 eV too low on average. About a fifth of the library was added after this comparison: most of its magnets, ordered alloys and semimetals, every crystal of over 24 atoms, and those with Pr, Nd or a noble gas. Eleven electron barriers with those metals, seven of them Cr's, were then 0.77 eV off, or 0.43 without Cr on BN, which was 2.2 eV too low. Three more were stopped unfinished.", "properties": {"electron barrier": {"bar": "missed, with an error in a change of substrate of 0.63 eV, against a bar of 0.40 and 1.31 for predicting no change", "least_change_taken_as_resolved": "0.65 eV"}, "hole barrier": {"bar": "missed, with an error in a change of substrate of 0.80 eV, against a bar of 0.40 and 1.71 for predicting no change", "least_change_taken_as_resolved": "0.8 eV"}}, "failed": {"a barrier's change between two metals on one substrate": "an error of 0.44 eV, against a bar of 0.40 and 0.38 for predicting no change", "work of separation": "an error in a change of 1.04 J/m², against a bar of 0.45 and 0.54 for predicting no change"}}, "known_limit": "Against measurements of liquid metals on crystals with a gap, this method's works of separation did worse than predicting no change. They are those of ideal, clean faces, and can be many times the measured ones, above all on diamond, SiC and nitrides.", "warnings": ["Nothing tests how far the two crystals would react in time, or whether this interface could be grown. Other faces, endings or oxygen contents can give very different values."], "caution": "Some of these results are doubtful; see the notes after them.", "substrate": {"formula": "InTaO4", "space_group": "P2/c", "lattice_lengths_A": [4.837, 5.782, 5.162], "face": "(110)", "cells_in_the_ending": 1, "outer_planes_before_relaxing": "InTaO₂, O₂ at 0.8 Å, O₂ at 2.0 Å, InTaO₂ at 2.7 Å", "on_the_relaxed_bare_face": "each element's outermost atom lies at a depth of 0.0 Å for O, 0.6 Å for In and 0.7 Å for Ta", "hse06_gap_eV": 5.36, "r2scan_rvv10_gap_without_spin_orbit_coupling_eV": 4.31, "spin_orbit_coupling_included": true, "bare_ionisation_energy_eV": 8.13, "bare_electron_affinity_eV": 2.77}, "film": {"formula": "Al", "space_group": "Fm-3m", "lattice_lengths_A": [3.978, 3.978, 3.978], "face": "(111)", "cells_in_the_ending": 1, "outer_planes_before_relaxing": "Al, Al at 2.3 Å", "note": "The lattice lengths are the unstrained crystal's, and the bare levels the strained film's.", "bare_work_function_eV": 4.21}, "fit": "11 cells of Al(111) on 2 of InTaO₄(110), with [2-31] along [1-10], in 77.8 Å² and 186 atoms; the film is strained by +3.6% and −0.3% in the plane and −1.0% along its normal", "values": {"electron_barrier_eV": 0.75, "hole_barrier_eV": 4.61, "work_of_separation_J_per_m2": 1.42, "shortest_distance_across_A": 1.86, "interface_dipole_eV": 0.69}, "standard_errors": {}, "definitions": {"electron_barrier_eV": "The substrate's conduction edge less the Fermi level.", "hole_barrier_eV": "The Fermi level less the substrate's valence edge.", "work_of_separation_J_per_m2": "The energy to part the interface into two relaxed slabs, with the film still strained.", "shortest_distance_across_A": "The shortest distance between an atom of the substrate and one of the film.", "interface_dipole_eV": "How far joining raises the film's levels against the substrate's, from where a common vacuum level puts them."}, "search": ["the learned potential PET-MAD, with D3's dispersion, relaxed 32 placings, and has a work of separation of 1.63 J/m² for this one", "InTaO₄ ends, before relaxing and in one cell of its face, in InTaO₂, O₂ at 0.8 Å, O₂ at 2.0 Å, InTaO₂ at 2.7 Å"], "other_endings": [], "bonding": "shortest distance across 1.86 Å (Al–O, the film's atom first); contacts within 1.17 times their covalent radii and 0.7 Å of both atoms' shortest: Al–O 7.7 per nm² at 1.86–1.92 Å, Al–In 3.9 per nm² at 2.84–2.97 Å", "structure": {"cell_A": [[-0.112, 7.537, 0.0], [-10.324, 0.0, 0.0], [0.0, 0.0, 46.08]], "symbols": "O O Ta In O O O O In Ta O O O O Ta In O O O O In Ta O O O O Ta In O O O O In Ta O O O O Ta In O O O O In Ta O O O O Ta In O O O O In Ta O O O O Ta In O O O O In Ta O O O O Ta In O O O O In Ta O O O O Ta In O O O O In Ta O O O O Ta In O O O O In Ta O O O O Ta In O O O O In Ta O O Al Al Al Al Al Al Al Al Al Al Al Al Al Al Al Al Al Al Al Al Al Al Al Al Al Al Al Al Al Al Al Al Al Al Al Al Al Al Al Al Al Al Al Al Al Al Al Al Al Al Al Al Al Al Al Al Al Al Al Al Al Al Al Al Al Al", "substrate_atoms": 120, "positions_from_the_learned_potential_A": [[-3.35, 4.59, 7.18], [-3.81, 1.1, 7.12], [-3.83, 2.86, 7.84], [-3.56, 6.63, 7.76], [-0.39, 3.23, 8.26], [-1.71, 7.23, 8.39], [-2.95, 2.6, 9.47], [-4.59, 6.27, 9.57], [-1.11, 3.44, 10.19], [-1.11, 7.19, 10.12], [-0.28, 1.38, 10.37], [-2.05, 5.31, 10.4], [-2.66, 0.03, 11.17], [-4.48, 3.96, 11.24], [-3.7, 5.68, 11.43], [-3.68, 1.87, 11.45], [-0.17, 6.63, 11.97], [-1.91, 2.86, 12.13], [-2.95, 5.55, 13.16], [-4.64, 1.78, 13.32], [-1.18, 6.56, 13.84], [-1.12, 2.77, 13.85], [-0.37, 4.49, 14.04], [-2.06, 0.88, 14.08], [-2.76, 3.12, 14.91], [-4.57, 7.04, 14.95], [-3.7, 1.23, 15.14], [-3.76, 4.98, 15.16], [-0.18, 2.21, 15.67], [-1.98, 5.99, 15.83], [-2.95, 1.11, 16.87], [-4.76, 4.89, 17.03], [-1.18, 2.12, 17.55], [-1.23, 5.87, 17.56], [-0.37, 0.06, 17.75], [-2.18, 3.98, 17.79], [-2.87, 6.22, 18.62], [-4.57, 2.61, 18.66], [-3.82, 4.33, 18.85], [-3.76, 0.54, 18.87], [-0.29, 5.31, 19.38], [-1.98, 1.55, 19.54], [-3.1, 4.24, 20.6], [-4.76, 0.4, 20.77], [-1.31, 5.27, 21.15], [-1.21, 1.4, 21.24], [-0.53, 3.18, 21.44], [-2.33, 7.09, 21.48], [-2.82, 1.72, 22.45], [-4.9, 5.62, 22.69], [-3.91, 7.36, 22.67], [-3.78, 3.57, 22.5], [-0.21, 1.04, 23.1], [-2.13, 4.71, 23.11], [-2.99, 7.13, 24.23], [-4.37, 3.71, 24.6], [-1.49, 1.26, 24.84], [-0.92, 5.22, 24.44], [-0.47, 6.81, 25.45], [-1.98, 4.5, 25.91], [-8.52, 4.59, 7.18], [-8.97, 1.1, 7.12], [-9.0, 2.86, 7.84], [-8.73, 6.63, 7.76], [-5.55, 3.23, 8.26], [-6.87, 7.23, 8.39], [-8.12, 2.6, 9.47], [-9.75, 6.27, 9.57], [-6.27, 3.44, 10.19], [-6.27, 7.19, 10.12], [-5.44, 1.38, 10.37], [-7.21, 5.31, 10.4], [-7.82, 0.03, 11.17], [-9.64, 3.96, 11.24], [-8.86, 5.68, 11.43], [-8.84, 1.87, 11.45], [-5.33, 6.63, 11.97], [-7.07, 2.86, 12.13], [-8.11, 5.55, 13.16], [-9.81, 1.78, 13.32], [-6.34, 6.56, 13.84], [-6.28, 2.77, 13.85], [-5.53, 4.49, 14.04], [-7.23, 0.88, 14.08], [-7.92, 3.12, 14.91], [-9.73, 7.04, 14.95], [-8.87, 1.23, 15.14], [-8.92, 4.98, 15.16], [-5.34, 2.21, 15.67], [-7.15, 5.99, 15.83], [-8.11, 1.11, 16.87], [-9.92, 4.89, 17.03], [-6.34, 2.12, 17.55], [-6.4, 5.87, 17.56], [-5.53, 0.06, 17.75], [-7.34, 3.98, 17.79], [-8.04, 6.22, 18.62], [-9.73, 2.61, 18.66], [-8.98, 4.33, 18.85], [-8.92, 0.54, 18.87], [-5.46, 5.31, 19.38], [-7.15, 1.55, 19.54], [-8.3, 4.26, 20.63], [-9.93, 0.42, 20.74], [-6.49, 5.24, 21.17], [-6.38, 1.38, 21.25], [-5.65, 3.13, 21.57], [-7.47, 7.1, 21.51], [-8.01, 1.82, 22.35], [-10.11, 5.85, 22.69], [-9.04, 7.53, 22.69], [-9.1, 3.6, 22.55], [-5.38, 0.85, 23.18], [-7.39, 4.72, 23.12], [-8.18, 7.41, 24.27], [-9.99, 3.9, 24.47], [-6.33, 0.75, 25.16], [-6.1, 4.58, 24.46], [-5.99, 6.04, 25.59], [-6.95, 3.34, 25.53], [-6.34, 7.51, 38.96], [-7.56, 6.37, 36.66], [-7.77, 0.44, 34.4], [-6.31, 7.52, 32.12], [-7.47, 6.41, 29.88], [-7.81, 0.43, 27.67], [-4.43, 5.45, 38.96], [-5.66, 4.31, 36.66], [-5.97, 5.92, 34.4], [-4.4, 5.47, 32.12], [-5.62, 4.31, 29.77], [-5.69, 5.83, 27.43], [-5.33, 2.71, 38.96], [-6.55, 1.57, 36.66], [-6.87, 3.18, 34.4], [-5.3, 2.72, 32.12], [-6.49, 1.63, 29.78], [-6.96, 3.22, 27.38], [-1.62, 6.14, 38.96], [-2.85, 4.99, 36.66], [-3.17, 6.61, 34.4], [-1.6, 6.15, 32.12], [-2.83, 4.98, 29.81], [-3.14, 6.67, 27.71], [-2.52, 3.39, 38.96], [-3.75, 2.25, 36.66], [-4.06, 3.87, 34.4], [-2.49, 3.41, 32.12], [-3.71, 2.29, 29.88], [-3.64, 3.76, 26.31], [-3.42, 0.65, 38.96], [-4.76, 7.05, 36.66], [-4.96, 1.13, 34.4], [-3.39, 0.67, 32.12], [-4.74, 7.08, 29.85], [-4.84, 1.32, 27.52], [-9.14, 6.82, 38.96], [-10.37, 5.68, 36.66], [-0.36, 7.29, 34.4], [-9.11, 6.84, 32.12], [-10.34, 5.73, 29.9], [-0.26, 7.2, 27.22], [-10.04, 4.08, 38.96], [-0.94, 2.94, 36.66], [-1.26, 4.55, 34.4], [-10.01, 4.09, 32.12], [-0.93, 2.94, 29.88], [-1.18, 4.53, 27.64], [-0.61, 1.34, 38.96], [-1.84, 0.2, 36.66], [-2.16, 1.81, 34.4], [-0.59, 1.35, 32.12], [-1.78, 0.22, 29.88], [-2.13, 1.76, 27.57], [-7.23, 4.76, 38.96], [-8.46, 3.62, 36.66], [-8.78, 5.24, 34.4], [-7.21, 4.78, 32.12], [-8.41, 3.64, 29.9], [-8.75, 5.25, 27.75], [-8.13, 2.02, 38.96], [-9.36, 0.88, 36.66], [-9.68, 2.5, 34.4], [-8.1, 2.04, 32.12], [-9.33, 0.89, 29.9], [-9.68, 2.42, 27.69]], "relaxed_positions_A": [[-3.35, 4.59, 7.18], [-3.81, 1.1, 7.12], [-3.83, 2.86, 7.84], [-3.56, 6.63, 7.76], [-0.39, 3.23, 8.26], [-1.71, 7.23, 8.39], [-2.95, 2.6, 9.47], [-4.59, 6.27, 9.57], [-1.11, 3.44, 10.19], [-1.11, 7.19, 10.12], [-0.28, 1.38, 10.37], [-2.05, 5.31, 10.4], [-2.66, 0.03, 11.17], [-4.48, 3.96, 11.24], [-3.7, 5.68, 11.43], [-3.68, 1.87, 11.45], [-0.17, 6.63, 11.97], [-1.91, 2.86, 12.13], [-2.95, 5.55, 13.16], [-4.64, 1.78, 13.32], [-1.18, 6.56, 13.84], [-1.12, 2.77, 13.85], [-0.37, 4.49, 14.04], [-2.06, 0.88, 14.08], [-2.76, 3.12, 14.91], [-4.57, 7.04, 14.95], [-3.7, 1.23, 15.14], [-3.76, 4.98, 15.16], [-0.18, 2.21, 15.67], [-1.98, 5.99, 15.83], [-2.95, 1.11, 16.87], [-4.76, 4.89, 17.03], [-1.18, 2.12, 17.55], [-1.23, 5.87, 17.56], [-0.37, 0.06, 17.75], [-2.18, 3.98, 17.79], [-2.87, 6.22, 18.62], [-4.57, 2.61, 18.66], [-3.82, 4.33, 18.85], [-3.76, 0.54, 18.87], [-0.29, 5.31, 19.38], [-1.98, 1.55, 19.54], [-3.09, 4.25, 20.58], [-4.78, 0.38, 20.72], [-1.29, 5.28, 21.19], [-1.21, 1.4, 21.26], [-0.52, 3.18, 21.44], [-2.32, 7.09, 21.46], [-2.84, 1.74, 22.41], [-4.87, 5.62, 22.65], [-3.92, 7.37, 22.65], [-3.78, 3.6, 22.53], [-0.24, 1.0, 23.09], [-2.12, 4.77, 23.14], [-3.09, 7.2, 24.25], [-4.4, 3.69, 24.63], [-1.52, 1.25, 24.91], [-0.9, 5.15, 24.51], [-0.5, 6.77, 25.46], [-2.01, 4.46, 25.92], [-8.52, 4.59, 7.18], [-8.97, 1.1, 7.12], [-9.0, 2.86, 7.84], [-8.73, 6.63, 7.76], [-5.55, 3.23, 8.26], [-6.87, 7.23, 8.39], [-8.12, 2.6, 9.47], [-9.75, 6.27, 9.57], [-6.27, 3.44, 10.19], [-6.27, 7.19, 10.12], [-5.44, 1.38, 10.37], [-7.21, 5.31, 10.4], [-7.82, 0.03, 11.17], [-9.64, 3.96, 11.24], [-8.86, 5.68, 11.43], [-8.84, 1.87, 11.45], [-5.33, 6.63, 11.97], [-7.07, 2.86, 12.13], [-8.11, 5.55, 13.16], [-9.81, 1.78, 13.32], [-6.34, 6.56, 13.84], [-6.28, 2.77, 13.85], [-5.53, 4.49, 14.04], [-7.23, 0.88, 14.08], [-7.92, 3.12, 14.91], [-9.73, 7.04, 14.95], [-8.87, 1.23, 15.14], [-8.92, 4.98, 15.16], [-5.34, 2.21, 15.67], [-7.15, 5.99, 15.83], [-8.11, 1.11, 16.87], [-9.92, 4.89, 17.03], [-6.34, 2.12, 17.55], [-6.4, 5.87, 17.56], [-5.53, 0.06, 17.75], [-7.34, 3.98, 17.79], [-8.04, 6.22, 18.62], [-9.73, 2.61, 18.66], [-8.98, 4.33, 18.85], [-8.92, 0.54, 18.87], [-5.46, 5.31, 19.38], [-7.15, 1.55, 19.54], [-8.29, 4.26, 20.6], [-9.94, 0.41, 20.72], [-6.48, 5.24, 21.21], [-6.37, 1.39, 21.27], [-5.63, 3.14, 21.54], [-7.49, 7.1, 21.49], [-8.02, 1.82, 22.33], [-10.06, 5.8, 22.67], [-9.05, 7.51, 22.69], [-9.09, 3.6, 22.57], [-5.41, 0.85, 23.12], [-7.37, 4.71, 23.13], [-8.19, 7.43, 24.27], [-9.95, 3.84, 24.49], [-6.32, 0.77, 25.18], [-6.12, 4.58, 24.52], [-6.02, 6.04, 25.63], [-7.01, 3.39, 25.6], [-6.32, 7.44, 39.01], [-7.55, 6.3, 36.71], [-7.76, 0.38, 34.45], [-6.3, 7.46, 32.17], [-7.49, 6.34, 29.92], [-7.81, 0.38, 27.71], [-4.42, 5.39, 39.01], [-5.64, 4.25, 36.71], [-5.96, 5.86, 34.45], [-4.39, 5.4, 32.17], [-5.61, 4.28, 29.82], [-5.85, 5.89, 27.51], [-5.31, 2.65, 39.01], [-6.54, 1.51, 36.71], [-6.86, 3.12, 34.45], [-5.29, 2.66, 32.17], [-6.49, 1.58, 29.83], [-6.93, 3.19, 27.45], [-1.61, 6.07, 39.01], [-2.84, 4.93, 36.71], [-3.16, 6.55, 34.45], [-1.58, 6.09, 32.17], [-2.84, 4.94, 29.87], [-3.17, 6.62, 27.72], [-2.51, 3.33, 39.01], [-3.74, 2.19, 36.71], [-4.05, 3.81, 34.45], [-2.48, 3.35, 32.17], [-3.69, 2.23, 29.94], [-3.67, 3.68, 26.36], [-3.41, 0.59, 39.01], [-4.75, 6.99, 36.71], [-4.95, 1.06, 34.45], [-3.38, 0.61, 32.17], [-4.75, 7.03, 29.91], [-4.85, 1.29, 27.56], [-9.13, 6.76, 39.01], [-10.36, 5.62, 36.71], [-0.35, 7.23, 34.45], [-9.1, 6.77, 32.17], [-10.36, 5.67, 29.94], [-0.31, 7.16, 27.28], [-10.03, 4.02, 39.01], [-0.93, 2.88, 36.71], [-1.25, 4.49, 34.45], [-10.0, 4.03, 32.17], [-0.91, 2.9, 29.92], [-1.24, 4.48, 27.68], [-0.6, 1.28, 39.01], [-1.83, 0.14, 36.71], [-2.15, 1.75, 34.45], [-0.57, 1.29, 32.17], [-1.79, 0.16, 29.92], [-2.1, 1.72, 27.65], [-7.22, 4.7, 39.01], [-8.45, 3.56, 36.71], [-8.77, 5.18, 34.45], [-7.2, 4.72, 32.17], [-8.42, 3.57, 29.92], [-8.79, 5.19, 27.75], [-8.12, 1.96, 39.01], [-9.35, 0.82, 36.71], [-9.66, 2.44, 34.45], [-8.09, 1.98, 32.17], [-9.35, 0.82, 29.92], [-9.68, 2.41, 27.66]], "largest_force_eV_per_A": 0.028}, "notes_on_the_results": {"warnings": ["The joined cell has rearranged, moving an atom of O in InTaO₄ by 2.0 Å and an atom of Al in Al by 1.3 Å, and another search could end elsewhere.", "The crystals have begun to react or mix, and the values include that. These atoms have lost at least half of their shortest bonds to their own crystal, and are bonded to the other: 1 O of InTaO₄ (from In to Al)."]}, "run_times": ["structure search with the learned potential PET-MAD and D3 (186 atoms): 791 s on 16 vCPUs (AMD EPYC).", "r²SCAN+rVV10 potentials and edges of a bulk crystal in our DFT code (12 atoms): 5 s on 16 vCPUs (AMD EPYC).", "HSE06 band edges of a bulk crystal in our DFT code (12 atoms): 8 s on 16 vCPUs (AMD EPYC).", "r²SCAN+rVV10 relaxation of a slab in our DFT code, 3 runs (66 to 186 atoms): 16 to 214 s each on 16 vCPUs (AMD EPYC).", "r²SCAN+rVV10 single point of a slab in our DFT code, 3 runs (66 to 186 atoms): 12 to 683 s each on 16 vCPUs (AMD EPYC)."]}